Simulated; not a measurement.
{"property": "segregation of a dopant, solute or vacancy to a planar fault", "host": "BP", "host_structure": "zinc-blende", "fault": "coherent twin boundary on (1 1 1)", "guest": "Ti on a site of B, at a charge of +1", "series": ["Guests on sites of B at the coherent twin boundary on (1 1 1) in zinc-blende BP"], "definition": "A segregation energy is that of the cell with the guest at a site, less that with it at the reference, 8.8 Å from the fault's middle. A negative one means that the fault binds the guest. The twin is a rotated one, which keeps the crystal's polarity. The cell has a uniform background of opposite charge, and no free carriers. The record is for this charge alone, which needn't be the stable one. The fault is polar: in r²SCAN an electron's potential energy steps by −0.045 eV across it, as the height rises towards the cation face. So a positive guest lies 0.045 eV higher anywhere above the fault, until free carriers screen the step. Its energies are shifted to count from the crystal on the other side, with the repeated cell's own field taken out. Every method takes r²SCAN's step, so they agree more than they otherwise would. ", "method": "r²SCAN in VASP 6.6.1, with plane waves and PAW, in a fixed periodic cell of 336 sites, in which the faults lie 18 Å apart and the guest 11.1 Å from its images. The learned potential PET-MAD, which knows no charge, relaxed 24 starts, with the guest or its neighbours pushed off each site. r²SCAN relaxed every atom, from each ideal site and from a form off it, and from six pushes of the guest or a neighbour, shaken and without symmetry. It took the PAW files P, B and Ti_sv, and our own optimiser moved the atoms. Any Bader charges are critic2's, on VASP's grid, and any moments are within the PAW spheres. The plane waves had a cutoff of 400 eV, with Gaussian smearing of 0.01 eV, and energies are taken to zero width. The k-mesh was 2×2×1, shifted off Γ. Each final structure was run with and without spin, unless it had closed shells and a gap of over 0.4 eV, and the lower state kept. HSE06 and PBEsol repeated the main sites as single points on r²SCAN's structures, at 400 and 400 eV. The structures were scaled by 0.998 for PBEsol, which brings the pure host to that functional's own volume. HSE06 began from r²SCAN's spin, at the one k-point (¼, ¼, ¼) and with a coarser grid for the orbitals, and its energies add r²SCAN's change from those to its own mesh and grid. There is no spin–orbit coupling, and no vibration or temperature. Neighbours are listed out to 2.39 Å, or to 1.22 times the nearest one's distance if that is more. The clean fault's and the perfect crystal's values are from smaller cells, with their own meshes and cutoffs. VASP's warning BRMIX is harmless where it comes from starting a charged cell with neutral atoms' densities.", "known_errors": "No segregation energy has been checked against a measurement. Wider or longer cells moved ten guests' energies by 0.003 eV (3%) on average, and at most by 0.019. A search with about three times the starts, and harder shakes, changed one of 32 cases drawn at random by over 0.01 eV: an interstitial H, by 0.08. None of those guests had a lone pair. Any checks and tests that are quoted were made in another program, our DFT code, on like cells. On 33 cases in semiconductors, the two programs' segregation energies differed on average by 0.005 eV (2%) in r²SCAN and 0.004 (2%) in HSE06, and at most by 0.04 of 1.5 eV.", "lowest_site_near_the_fault": {"height_ang": 1.65}, "sites": [{"height_ang": -0.99, "r2SCAN": {"without_the_guest": {"stacking": "hexagonal", "neighbours_ang": "3 P at 1.963, 1 P at 1.986"}, "neighbours_ang": "3 P at 2.228, 3 B at 2.569", "move_off_the_site_ang": 0.88, "bader_charge_e": 1.4, "gap_on_a_mesh_that_misses_the_band_edges_eV": 0.83}}, {"height_ang": 1.65, "r2SCAN": {"without_the_guest": {"stacking": "cubic", "neighbours_ang": "4 P at 1.963"}, "neighbours_ang": "3 P at 2.238, 1 P at 2.466, 1 P at 2.635, 3 B at 2.644", "move_off_the_site_ang": 0.8, "bader_charge_e": 1.4, "gap_on_a_mesh_that_misses_the_band_edges_eV": 0.86}}, {"height_ang": -3.61, "r2SCAN": {"without_the_guest": {"stacking": "cubic", "neighbours_ang": "4 P at 1.962"}, "neighbours_ang": "3 P at 2.229, 2 B at 2.596, 1 B at 2.611, 1 P at 2.636", "move_off_the_site_ang": 0.83, "bader_charge_e": 1.4, "gap_on_a_mesh_that_misses_the_band_edges_eV": 0.97}}, {"height_ang": 4.26, "r2SCAN": {"without_the_guest": {"stacking": "cubic", "neighbours_ang": "4 P at 1.962"}, "neighbours_ang": "3 P at 2.234, 1 B at 2.589, 2 B at 2.598, 1 P at 2.646", "move_off_the_site_ang": 0.85, "bader_charge_e": 1.4, "gap_on_a_mesh_that_misses_the_band_edges_eV": 0.94}}, {"height_ang": 6.88, "r2SCAN": {"without_the_guest": {"stacking": "cubic", "neighbours_ang": "4 P at 1.962"}, "neighbours_ang": "3 P at 2.234, 1 B at 2.591, 2 B at 2.599, 1 P at 2.643", "move_off_the_site_ang": 0.84, "gap_on_a_mesh_that_misses_the_band_edges_eV": 0.95}}, {"height_ang": -8.84, "role": "the reference", "stands_at_eV": 0.0, "r2SCAN": {"without_the_guest": {"stacking": "cubic", "neighbours_ang": "4 P at 1.962"}, "neighbours_ang": "3 P at 2.234, 1 B at 2.591, 2 B at 2.599, 1 P at 2.641", "move_off_the_site_ang": 0.84, "bader_charge_e": 1.4, "gap_on_a_mesh_that_misses_the_band_edges_eV": 0.93}}], "clean_fault_r2SCAN": {"energy_mJ_per_m2": 18.8, "expansion_along_the_normal_ang": 0.023, "volume_for_each_site_ang3": 11.65}, "perfect_crystal_r2SCAN": {"space_group": "F-43m (216)", "unstrained_cell_to_which_the_indices_refer": {"a_ang": 4.532, "b_ang": 4.532, "c_ang": 4.532, "alpha": 90.0, "beta": 90.0, "gamma": 90.0}, "bulk_modulus_at_fixed_shape_and_sites_GPa": 170, "unstrained_gap_on_its_own_denser_mesh_eV": 1.44}, "structures_r2SCAN": {"about": "The atoms are those nearest the guest, in Å from it, with z along the fault's normal.", "cell_ang": [[9.614, -5.551, 0.0], [0.0, 11.101, 0.0], [0.0, 0.0, 36.678]], "at_a_height_of_-0.99_ang": ["Ti 0.000 0.000 0.000", "P 1.920 1.108 0.232", "P 0.000 -2.216 0.232", "P -1.919 1.108 0.232", "B 1.647 0.951 -1.727", "B 0.000 -1.903 -1.727", "B -1.647 0.951 -1.727", "P 0.000 -0.001 2.724", "P 1.619 -0.935 -2.362", "P 0.000 1.869 -2.362", "P -1.619 -0.935 -2.362", "B 1.644 2.874 0.917", "B 3.311 -0.015 0.917", "B -1.668 -2.861 0.917", "B -3.312 -0.015 0.917", "B -1.644 2.875 0.917", "B 1.668 -2.861 0.917"], "at_the_reference": ["Ti 0.000 0.000 0.000", "P 0.778 -1.766 -1.126", "P -1.140 1.557 -1.125", "P 0.803 0.465 2.033", "B -0.892 -0.514 2.378", "B -0.912 -2.414 -0.309", "B -2.548 0.419 -0.309", "P 2.153 1.244 -0.891", "P -0.882 -2.376 1.682", "P -2.500 0.426 1.682", "P -2.523 -1.456 -0.971", "B 2.356 -2.465 -0.281", "B -0.957 3.274 -0.281", "B 2.377 -0.558 2.425", "B 0.704 2.339 2.425", "B 0.676 -1.512 -3.025", "B -0.972 1.343 -3.024"]}, "run_times": ["r²SCAN relaxation of the perfect crystal, in VASP (2 atoms): 55 s on 16 vCPUs (Intel Xeon).", "r²SCAN relaxation of a fault, with single points of it and of the perfect crystal, in VASP, 2 runs (28 to 52 atoms): 239 to 686 s each on 32 vCPUs (AMD EPYC, Intel Xeon).", "a search of a guest's sites and forms on the learned potential PET-MAD (336 atoms): 421 s on 16 vCPUs (AMD EPYC).", "r²SCAN runs of the wide cell without a guest, in VASP, 2 runs (336 atoms): 729 to 25,003 s each on 32 vCPUs (AMD EPYC, Intel Xeon).", "r²SCAN relaxation and single point of a guest at one site, in VASP, 48 runs (336 atoms): 5,740 to 29,401 s each on 32 vCPUs (AMD EPYC, Intel Xeon).", "HSE06 single points on r²SCAN's structures, in VASP, 3 runs (336 atoms): 3,999 to 5,663 s each on 32 vCPUs (AMD EPYC, Intel Xeon).", "PBEsol search for the perfect crystal's volume, in VASP (2 atoms): 14 s on 16 vCPUs (AMD EPYC).", "PBEsol single points on r²SCAN's structures, in VASP, 3 runs (336 atoms): 505 to 978 s each on 32 vCPUs (AMD EPYC)."]}